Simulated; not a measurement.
{"property": "nucleation of a metal on a surface: a small cluster, flat against heaped", "metal": "Mo", "atoms": 5, "substrate": "bare WC(0001), ending in W", "series": ["Mo clusters on bare WC(0001), ending in W, by the number of atoms", "Clusters of 5 atoms on bare WC(0001), ending in W, by the metal", "Clusters of 5 Mo atoms, by the substrate"], "slab": "The slab was cut from the bulk crystal, with 7 atomic layers, and W outermost on both sides. The lowest 3 are held at the bulk's places. Its cell has 84 atoms.", "method": "Plane-wave PAW DFT, with a dipole correction, a 3×3 k-mesh and 0.15 eV of Gaussian smearing, from which the energies are extrapolated to none. r²SCAN+rVV10 (cutoff 450 eV) chose the structures. RPBE (420 eV) and PBEsol (420 eV) relaxed those again wherever they give a value, with no wider search. All are on r²SCAN+rVV10's lattice. In the DFT code each final energy had a search for lower electronic states with collinear spins, which doesn't try every magnetic order. There is no spin–orbit, zero-point or thermal term, and no vibrations were calculated. The free atom is in each method's lowest state, which needn't be the real atom's.", "search": "The learned potentials PET-MAD-S v1.6.0 and PET-OMat-S v1.0.0 (with D3) and a third one relaxed 470 random, grown and altered starts, and any that split or came within 4.3 Å of its periodic image was dropped. r²SCAN+rVV10 at 450 eV on a 2×2 k-mesh shifted off Γ began to relax 21 of their low structures, and went on with 8, of which 4 had the full settings. A potential also chose some of the relaxations' steps, but every structure here ends on DFT's own forces (at most 0.06 eV/Å, or 0.08 in the other relaxed methods).", "definitions": "A cluster is heaped if an atom sits on top of others, or stands over 1.2 Å above one and clearly further from the slab, so an upright one counts. Any other is called flat, and can be tilted, puckered or even three-dimensional. Either may be a saddle. One under which a bond of the slab has parted counts apart, as reacted. Reactions, alloying and defects weren't searched for. But for their difference, the energies are of the lower of flat and heaped, and a positive binding is a gain.", "known_errors": "This method missed our own marks against measurements. In r²SCAN+rVV10, dimers' binding on metals had a median error of 47% (0.09 eV; always guessing the measured median gives 34%), too strong in 6 of 14, with the right sign in 10 of 11 changes over 0.1 eV. Lone atoms' binding, nearly all on metals, had a median error of 26% (0.53 eV; always guessing the measured median gives 15%), too strong in 21 of 26, with the right sign in 48 of 62 changes over 0.1 eV. Whether the flat cluster of six is the lower gave the observed wetting in 50 of 59 pairs, and wrongly said 'wets' in 9 and 'does not wet' in 0, while guessing that metals alone are wetted gets 50. No nitride, silica or passivated face was among these. A search of twice the effort from another seed, on 25 random pairs of this sort, ended over 0.1 eV lower for 8 of 129 structures and as much higher for 1 (by at most 1.2 eV, or 11% of that one's binding against free atoms). It found 6 forms that the first hadn't, and missed 3. With a denser mesh (and a metal one layer thicker) or a wider sheet, the binding per atom of 12 clusters of four against free atoms moved by at most 0.09 eV (2%). Heaped less flat moved by at most 0.11 eV (10% of its mean size), but for one case whose new search missed the lowest heap, by 2.0 eV.", "energies_eV": {"heaped less flat, for the whole cluster (positive if flat is lower)": {"r²SCAN+rVV10": 1.24, "RPBE": 1.03, "PBEsol": 1.23}, "binding per atom, against lone adatoms": {"r²SCAN+rVV10": 0.44, "RPBE": 0.41, "PBEsol": 0.54}, "binding of the last atom, against a lone adatom": {"r²SCAN+rVV10": 0.3, "RPBE": 0.29, "PBEsol": 0.51}, "energy per atom over the bulk metal": {"r²SCAN+rVV10": 0.98, "RPBE": 0.87, "PBEsol": 0.98}, "binding per atom, against free atoms": {"r²SCAN+rVV10": 5.01, "RPBE": 4.78, "PBEsol": 6.14}, "binding against two clusters, of 3 and 2 atoms": {"r²SCAN+rVV10": 1.17, "RPBE": 1.05, "PBEsol": 1.27}}, "agreement_on_the_sign": {"heaped less flat, for the whole cluster (positive if flat is lower)": "all 3 methods agree", "binding per atom, against lone adatoms": "all 3 methods agree"}, "structures_in_r²SCAN+rVV10": {"surface_cell_ang": [[10.07, 0.0], [-5.04, 8.72]], "flat": {"shape": "planar", "raised_atoms": 0, "distances_between_neighbours_ang": [2.3, 2.33, 2.4, 2.44, 2.82, 3.08, 3.14], "each_atom's_nearest_in_the_slab_ang": ["W 2.57, W 2.67", "W 2.57, W 2.85", "W 2.58, W 2.59, W 2.66", "W 2.73, W 2.74, W 3.09", "W 2.56, W 2.61, W 2.86"], "heights_over_the_clean_slab's_highest_atom_but_H_ang": [2.19, 2.28, 2.04, 2.28, 2.08], "largest_move_of_a_slab_atom_but_H_ang": 0.1, "bader_charge_e": -0.4, "atoms'_Hirshfeld_moments_muB": [0.0, 0.0, 0.0, 0.0, 0.0], "moment_of_the_cell_muB": 0.0, "work_function_eV": 3.49, "binding_within_the_cluster_lifted_off_and_frozen_eV": 8.91, "binding_of_that_frozen_cluster_to_the_slab_eV": 16.15, "distance_to_its_periodic_image_ang": 5.0, "atoms_from_its_middle_ang": ["Mo 1.60 -0.15 0.02", "Mo -0.58 0.94 0.11", "Mo 0.78 2.81 -0.13", "Mo 0.21 -2.10 0.11", "Mo -2.00 -1.50 -0.10"], "nearest_slab_atoms_ang": ["W -3.45 -1.70 -2.20", "W 1.64 1.27 -2.12", "W -0.90 -0.29 -2.13", "W 1.63 4.16 -2.17", "W -0.91 2.72 -2.09", "W 1.68 -1.70 -2.16", "W -0.93 -3.18 -2.14", "W 4.14 -0.24 -2.17", "C 0.76 2.69 -3.53"]}, "heaped": {"shape": "three-dimensional", "raised_atoms": 1, "distances_between_neighbours_ang": [2.34, 2.36, 2.45, 2.45, 2.68, 2.81, 2.89, 2.91], "each_atom's_nearest_in_the_slab_ang": ["W 2.63, W 2.72, W 2.86", "W 3.83", "W 2.54, W 2.60, W 2.90", "W 2.60, W 2.65", "W 2.43, W 2.76"], "heights_over_the_clean_slab's_highest_atom_but_H_ang": [2.15, 3.66, 2.09, 2.19, 2.13], "largest_move_of_a_slab_atom_but_H_ang": 0.09, "bader_charge_e": -0.02, "atoms'_Hirshfeld_moments_muB": [0.0, 0.2, 0.3, 0.0, 0.0], "moment_of_the_cell_muB": 1.0, "work_function_eV": 3.59, "binding_within_the_cluster_lifted_off_and_frozen_eV": 9.04, "binding_of_that_frozen_cluster_to_the_slab_eV": 14.77, "distance_to_its_periodic_image_ang": 6.1, "atoms_from_its_middle_ang": ["Mo -1.77 0.52 -0.29", "Mo 0.04 0.35 1.21", "Mo 0.79 1.91 -0.35", "Mo 1.58 -0.87 -0.26", "Mo -0.63 -1.91 -0.31"], "nearest_slab_atoms_ang": ["W -0.59 -0.70 -2.42", "W -0.73 2.18 -2.37", "W 1.89 0.70 -2.37", "W 1.87 -2.25 -2.44", "W -3.22 0.73 -2.47", "W -0.69 -3.67 -2.43", "W 1.87 3.64 -2.42", "W -3.17 -2.18 -2.39"]}}, "lone_adatom": {"binding_against_the_free_atom_eV": {"r²SCAN+rVV10": 4.57, "RPBE": 4.38, "PBEsol": 5.61}, "in_r²SCAN+rVV10": {"each_atom's_nearest_in_the_slab_ang": ["W 2.52, W 2.52, W 2.52"], "heights_over_the_clean_slab's_highest_atom_but_H_ang": [1.89], "largest_move_of_a_slab_atom_but_H_ang": 0.03, "bader_charge_e": -0.06, "atoms'_Hirshfeld_moments_muB": [0.0], "moment_of_the_cell_muB": 0.0, "work_function_eV": 4.2}}, "free_atom's_unpaired_electrons": {"r²SCAN+rVV10": 6.0, "RPBE": 6.0, "PBEsol": 6.0}, "bulk_metal_cohesive_energy_eV": {"r²SCAN+rVV10": 5.99, "RPBE": 5.65, "PBEsol": 7.12}, "clean_slab_in_r²SCAN+rVV10": {"work_function_eV": 5.18}, "other_runs": "Those of the lone adatom, the clean slab and the other references are in this pair's record of two atoms, and each smaller cluster's in its own.", "run_times": ["relaxations with a learned potential, and not DFT, 5 runs (89 atoms): 2 to 22 s each on one shared H100.", "search for a cluster's structures on the learned potential PET-MAD-S v1.6.0 (89 atoms): 487 s on 8 vCPUs (Intel Xeon).", "search for a cluster's structures on the learned potential PET-OMat-S v1.0.0 (89 atoms): 778 s on 8 vCPUs (AMD EPYC).", "r²SCAN+rVV10 points of a first look at a cluster, in the DFT code, 13 runs (89 atoms): 202 to 1,025 s each on 8 vCPUs (AMD EPYC, Intel Xeon).", "r²SCAN+rVV10 points of a first look at a cluster (first steps chosen on PET-MAD-S v1.6.0, corrected to them), in the DFT code, 5 runs (89 atoms): 220 to 654 s each on 8 vCPUs (AMD EPYC, Intel Xeon).", "r²SCAN+rVV10 points of a first look at a cluster (first steps chosen on PET-OMat-S v1.0.0, corrected to them), in the DFT code, 3 runs (89 atoms): 243 to 858 s each on 8 vCPUs (AMD EPYC, Intel Xeon).", "r²SCAN+rVV10 points that relax a cluster, in the DFT code, 2 runs (89 atoms): 253 to 529 s each on 8 vCPUs (Intel Xeon).", "r²SCAN+rVV10 points that relax a cluster (first steps chosen on PET-MAD-S v1.6.0, corrected to them), in the DFT code (89 atoms): 1,227 s on 8 vCPUs (Intel Xeon).", "r²SCAN+rVV10 points that relax a cluster, with the search for lower states, in the DFT code, 4 runs (89 atoms): 506 to 1,153 s each on 16 vCPUs (AMD EPYC, Intel Xeon).", "RPBE points that relax a cluster, with the search for lower states, in the DFT code, 2 runs (89 atoms): 658 to 1,117 s each on 16 vCPUs (AMD EPYC, Intel Xeon).", "PBEsol points that relax a cluster, with the search for lower states, in the DFT code, 2 runs (89 atoms): 305 to 348 s each on 16 vCPUs (AMD EPYC).", "r²SCAN+rVV10 single points of a cluster lifted off its slab, with the search for lower states, in the DFT code, 2 runs (5 atoms): 117 to 377 s each on 8 vCPUs (AMD EPYC)."]}